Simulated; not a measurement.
{"material": "amorphous Sr₄₅Si₃₉Al₁₆ oxide", "family": "silicate, aluminate and oxynitride glasses", "design": {"Al": 16, "Mg": 0, "Sr": 45, "La": 0, "Y": 0, "Sc": 0, "Ta": 0, "Ti": 0, "nitrogen": 0}, "nominal_atomic_percent": {"Sr": 18.22, "Si": 15.79, "Al": 6.48, "O": 59.51}, "method": "One small cell of this glass, which a learned potential quenched from the melt. r²SCAN in the DFT code relaxed the atoms without spin, in a cell whose volume the potential had set, and HSE06 was run on the result. A gap lies between a cell's highest filled and lowest empty levels at Γ, so tail and defect states count. The formation energy is from the elements' crystals and O₂ and N₂ molecules, with no correction. The quench is many orders of magnitude faster than any real melt's, and the glass has no hydrogen or pores, so a deposited film may be denser or lighter. This composition may crystallise or unmix when it is really melted.", "check_against_measurements": "None of these values has been checked against measurements.", "atoms_in_the_cell": {"Al": 4, "O": 47, "Si": 13, "Sr": 15}, "shows_crystalline_order": false, "formation_energy_ev_per_atom": -3.185, "r2scan_gap_ev": 4.175, "hse06_gap_ev": 5.23, "relaxation": {"converged": true, "steps": 8, "energy_change_ev": -0.113, "largest_force_left_ev_per_angstrom": 0.011}, "structure_from_the_learned_potential": {"cubic_cell_side_angstrom": 10.639, "positions_angstrom": {"Al": [[0.944, 9.931, 1.627], [3.485, 6.831, 0.226], [4.768, 3.724, 7.857], [8.078, 6.246, 10.16]], "O": [[1.609, 7.305, 5.887], [9.634, 7.316, 5.478], [7.09, 2.213, 9.643], [7.15, 0.187, 7.945], [7.338, 6.379, 1.078], [4.972, 1.772, 4.832], [6.985, 7.151, 9.01], [3.594, 3.658, 9.301], [9.799, 6.774, 10.156], [1.86, 3.544, 0.706], [8.458, 10.159, 0.421], [0.126, 2.807, 2.551], [0.016, 9.849, 7.284], [8.193, 4.608, 9.57], [0.712, 8.881, 0.263], [2.255, 9.483, 2.77], [0.336, 5.137, 4.77], [4.801, 9.346, 3.498], [1.143, 1.58, 7.999], [1.553, 0.919, 1.207], [1.759, 6.592, 10.517], [9.432, 2.143, 4.702], [0.186, 6.874, 2.042], [7.36, 9.58, 2.653], [4.964, 5.564, 7.866], [6.573, 3.666, 7.538], [2.798, 3.08, 4.006], [8.346, 3.941, 2.988], [5.407, 8.04, 7.117], [4.304, 2.626, 1.027], [2.587, 9.992, 7.982], [10.298, 2.322, 10.611], [8.402, 1.396, 2.393], [6.759, 10.074, 5.188], [5.366, 0.103, 10.022], [0.204, 5.755, 7.406], [3.848, 3.745, 6.331], [5.15, 4.343, 4.053], [4.963, 1.734, 8.042], [4.366, 7.461, 9.52], [3.953, 8.139, 1.298], [6.682, 7.569, 4.307], [10.093, 10.027, 2.567], [1.848, 0.396, 5.663], [9.024, 2.787, 7.874], [3.252, 7.08, 3.588], [3.907, 5.241, 0.856]], "Si": [[6.154, 1.005, 8.956], [0.367, 7.28, 0.509], [8.606, 10.468, 1.973], [9.208, 2.612, 3.19], [1.37, 0.162, 7.217], [0.275, 6.325, 5.886], [3.545, 8.43, 2.826], [0.741, 2.359, 1.108], [6.44, 9.11, 3.954], [7.735, 3.375, 8.621], [4.227, 3.235, 4.812], [3.48, 3.772, 0.273], [5.431, 7.007, 8.374]], "Sr": [[6.239, 4.216, 1.834], [7.352, 1.817, 5.852], [0.099, 4.245, 9.181], [3.635, 1.091, 2.853], [9.449, 0.655, 9.113], [6.302, 8.772, 0.385], [7.85, 8.538, 6.81], [1.444, 7.852, 8.276], [8.721, 6.335, 3.294], [0.549, 9.159, 4.746], [0.897, 2.876, 5.686], [1.859, 5.166, 2.926], [4.652, 6.326, 5.407], [4.51, 10.406, 6.401], [3.128, 1.054, 9.626]]}}, "structure_relaxed_by_dft": {"cubic_cell_side_angstrom": 10.639, "positions_angstrom": {"Al": [[0.932, 9.896, 1.649], [3.465, 6.826, 0.211], [4.767, 3.712, 7.866], [8.064, 6.251, 10.167]], "O": [[1.565, 7.405, 5.842], [9.609, 7.328, 5.547], [7.092, 2.212, 9.61], [7.143, 0.178, 7.927], [7.349, 6.385, 1.092], [4.932, 1.763, 4.841], [6.97, 7.165, 9.015], [3.625, 3.638, 9.337], [9.786, 6.798, 10.102], [1.864, 3.506, 0.698], [8.442, 10.133, 0.402], [0.121, 2.784, 2.532], [0.064, 9.893, 7.298], [8.166, 4.621, 9.552], [0.714, 8.873, 0.262], [2.234, 9.455, 2.81], [0.317, 5.212, 4.696], [4.792, 9.346, 3.483], [1.173, 1.623, 8.017], [1.534, 0.895, 1.216], [1.745, 6.581, 10.469], [9.491, 2.061, 4.706], [0.163, 6.836, 1.988], [7.352, 9.557, 2.643], [4.957, 5.556, 7.9], [6.566, 3.657, 7.51], [2.797, 3.122, 4.028], [8.354, 3.893, 3.056], [5.383, 8.025, 7.115], [4.311, 2.635, 1.087], [2.619, 10.028, 7.995], [10.292, 2.319, 10.589], [8.409, 1.37, 2.384], [6.747, 10.081, 5.173], [5.397, 0.103, 10.032], [0.344, 5.669, 7.32], [3.843, 3.746, 6.344], [5.19, 4.316, 4.092], [4.956, 1.726, 8.045], [4.357, 7.474, 9.519], [3.917, 8.136, 1.293], [6.674, 7.567, 4.309], [10.064, 9.985, 2.56], [1.888, 0.445, 5.693], [9.025, 2.81, 7.848], [3.297, 7.056, 3.601], [3.893, 5.241, 0.863]], "Si": [[6.16, 0.999, 8.943], [0.355, 7.27, 0.466], [8.594, 10.447, 1.949], [9.23, 2.561, 3.204], [1.41, 0.215, 7.241], [0.292, 6.361, 5.85], [3.531, 8.41, 2.84], [0.724, 2.338, 1.089], [6.434, 9.106, 3.944], [7.726, 3.385, 8.6], [4.225, 3.239, 4.833], [3.489, 3.761, 0.301], [5.42, 7.009, 8.378]], "Sr": [[6.268, 4.21, 1.866], [7.339, 1.864, 5.818], [0.088, 4.243, 9.142], [3.569, 1.107, 2.907], [9.444, 0.665, 9.087], [6.301, 8.757, 0.396], [7.805, 8.535, 6.816], [1.53, 7.85, 8.205], [8.768, 6.304, 3.338], [0.433, 9.287, 4.822], [0.904, 2.967, 5.744], [1.857, 5.182, 2.901], [4.695, 6.295, 5.413], [4.495, 10.422, 6.404], [3.159, 1.04, 9.657]]}}, "run_times": ["a learned potential's quench at 7 K/ps in LAMMPS, 4 melts to a run, 4 runs (400 atoms): 3,123 to 3,613 s each on 4 vCPUs (AMD EPYC).", "a learned potential's quench of 6 small cells in LAMMPS (79 atoms): 204 s on 4 vCPUs (AMD EPYC).", "r²SCAN relaxation, 6 runs (79 atoms): 37 to 92 s each on 16 vCPUs (AMD EPYC, Intel Xeon).", "r²SCAN single point, 6 runs (79 atoms): 6 to 15 s each on 16 vCPUs (AMD EPYC, Intel Xeon).", "HSE06 single point, 6 runs (79 atoms): 13 to 32 s each on 16 vCPUs (AMD EPYC)."]}